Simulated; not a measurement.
{"material": "R-3m Y₂C(0001) on Pnma MoO₃(100)", "family": "metals on semiconductors and insulators", "design": {"substrate": "MoO3", "film": "Y2C", "fit": 1}, "method": "One abrupt interface between two stoichiometric slabs in vacuum, at 0 K, with the film strained to the substrate. Indices are on the axes of each space group's standard setting. Each crystal was relaxed beforehand in r²SCAN+rVV10 in VASP. The learned potential PET-MAD ranked its faces and endings, and with D3 chose the arrangement, and but for magnetic metals and some other magnets set the film's thinning and inner displacements and each slab's far face, which DFT holds as they are. r²SCAN+rVV10 in our DFT code (PAW, 480 eV, dipole correction) relaxed up to 6 Å on each side of the interface, and the same atoms of each slab alone, for up to three pairs of endings. The values are those of the pair with the highest work of separation less the cost of its two cuts, which is the potential's less what the bare slabs gain in DFT. Band edges are those of the unstrained bulk crystals in HSE06, plus any spin–orbit shift from r²SCAN in VASP, lined up by the atoms' potentials in each slab's middle, and followed to the interface along any field there.", "check_against_measurements": {"summary": "The barriers were compared with published measurements on 249 pairs, whatever face was measured and with a pair's two barriers related by its measured gap, and were 0.45 eV off for electrons and 0.53 for holes (root mean square), with the largest misses on wide gaps. Their differences between two substrates under one metal beat predicting none, though for electrons only narrowly without the gaps of over 5 eV, but those between two metals on one substrate didn't: they were 0.44 eV off against 0.38, though 70% of those measured at 0.2 eV or more had the right sign. The works were compared with those of 62 pairs, mostly from liquid drops on ceramics or glass and then raised by 28% (the median by which the solid metals' calculated surface energies exceed their liquids' measured surface tensions), and were 0.76 J/m² too high on average, most of all on nitrides, SiC and diamond, and their differences were worse than predicting none (1.04 against 0.54 J/m²). The dipole is unchecked. Where two metals' barriers were calculated to differ by 0.65 eV or more, the measured difference was typically a third of that, so a ranking of metals is the calculation's, and may not hold in real contacts. The 25 electron barriers that were calculated at 0.6 eV or less, with 1.5 eV or more for holes, were 0.5 eV too low on average. About a fifth of the library was added after this comparison: most of its magnets, ordered alloys and semimetals, every crystal of over 24 atoms, and those with Pr, Nd or a noble gas. Eleven electron barriers with those metals, seven of them Cr's, were then 0.77 eV off, or 0.43 without Cr on BN, which was 2.2 eV too low. Three more were stopped unfinished.", "properties": {"electron barrier": {"bar": "missed, with an error in a change of substrate of 0.63 eV, against a bar of 0.40 and 1.31 for predicting no change", "least_change_taken_as_resolved": "0.65 eV"}, "hole barrier": {"bar": "missed, with an error in a change of substrate of 0.80 eV, against a bar of 0.40 and 1.71 for predicting no change", "least_change_taken_as_resolved": "0.8 eV"}}, "failed": {"a barrier's change between two metals on one substrate": "an error of 0.44 eV, against a bar of 0.40 and 0.38 for predicting no change", "work of separation": "an error in a change of 1.04 J/m², against a bar of 0.45 and 0.54 for predicting no change"}}, "known_limit": "Against measurements of liquid metals on crystals with a gap, this method's works of separation did worse than predicting no change. They are those of ideal, clean faces, and can be many times the measured ones, above all on diamond, SiC and nitrides.", "warnings": ["Nothing tests how far the two crystals would react in time, or whether this interface could be grown. Other faces, endings or oxygen contents can give very different values."], "caution": "Some of these results are doubtful; see the notes after them.", "substrate": {"formula": "MoO3", "space_group": "Pnma", "lattice_lengths_A": [13.616, 3.687, 3.901], "face": "(100)", "cells_in_the_ending": 1, "outer_planes_before_relaxing": "O, MoO at 1.8 Å, O at 2.2 Å", "on_the_relaxed_bare_face": "each element's outermost atom lies at a depth of 0.0 Å for O and 1.7 Å for Mo", "hse06_gap_eV": 3.2, "r2scan_rvv10_gap_without_spin_orbit_coupling_eV": 2.25, "spin_orbit_coupling_included": true, "bare_ionisation_energy_eV": 9.53, "bare_electron_affinity_eV": 6.33}, "film": {"formula": "Y2C", "space_group": "R-3m", "lattice_lengths_A": [3.61, 3.61, 18.305], "face": "(0001)", "cells_in_the_ending": 1, "outer_planes_before_relaxing": "Y, C at 1.3 Å, Y at 2.7 Å", "on_the_relaxed_bare_face": "each element's outermost atom lies at a depth of 0.0 Å for Y and 1.1 Å for C", "note": "The lattice lengths are the unstrained crystal's, and the bare levels the strained film's.", "bare_work_function_eV": 3.89}, "fit": "6 cells of Y₂C(0001) on 5 of MoO₃(100), with [1-210] along [010], in 71.9 Å² and 156 atoms; the film is strained by +4.0% and +2.1% in the plane and −1.9% along its normal", "values": {"electron_barrier_eV": 0.19, "hole_barrier_eV": 3.01, "work_of_separation_J_per_m2": 4.15, "shortest_distance_across_A": 2.22, "interface_dipole_eV": -2.63}, "standard_errors": {"electron_barrier_eV": 0.2, "hole_barrier_eV": 0.2, "interface_dipole_eV": 0.2}, "definitions": {"electron_barrier_eV": "The substrate's conduction edge less the Fermi level.", "hole_barrier_eV": "The Fermi level less the substrate's valence edge.", "work_of_separation_J_per_m2": "The energy to part the interface into two relaxed slabs, with the film still strained.", "shortest_distance_across_A": "The shortest distance between an atom of the substrate and one of the film.", "interface_dipole_eV": "How far joining raises the film's levels against the substrate's, from where a common vacuum level puts them.", "standard_errors": "Rough allowances for tied endings, a field in a slab, charge in r²SCAN's bands or a semimetal's gap on the k-mesh. They aren't statistical, and leave out the method's own error."}, "search": ["the learned potential PET-MAD, with D3's dispersion, relaxed 32 placings, and has a work of separation of 4.21 J/m² for this one", "MoO₃ ends, before relaxing and in one cell of its face, in O, MoO at 1.8 Å, O at 2.2 Å", "Y₂C ends, before relaxing and in one cell of its face, in Y, C at 1.3 Å, Y at 2.7 Å"], "other_endings": [], "bonding": "shortest distance across 2.22 Å (Y–O, the film's atom first); contacts within 1.17 times their covalent radii and 0.7 Å of both atoms' shortest: Y–O 27.8 per nm² at 2.22–2.88 Å", "structure": {"cell_A": [[3.687, 0.0, 0.0], [0.0, 19.507, 0.0], [0.0, 0.0, 43.2]], "symbols": "O Mo O O O O Mo O O Mo O O O O Mo O O Mo O O O O Mo O O Mo O O O O Mo O O Mo O O O O Mo O O Mo O O O O Mo O O Mo O O O O Mo O O Mo O O O O Mo O O Mo O O O O Mo O O Mo O O O O Mo O O Mo O O O O Mo O O Mo O O O O Mo O O Mo O O O O Mo O O Mo O O O O Mo O O Mo O O O O Mo O Y C Y Y C Y Y C Y Y C Y Y C Y Y C Y Y C Y Y C Y Y C Y Y C Y Y C Y Y C Y", "substrate_atoms": 120, "positions_from_the_learned_potential_A": [[0.92, 0.11, 6.77], [0.92, 0.28, 8.43], [0.92, 2.02, 8.64], [2.76, 19.49, 8.97], [0.92, 3.9, 10.81], [2.76, 1.88, 11.11], [2.76, 3.61, 11.33], [2.77, 3.77, 13.0], [0.92, 1.82, 13.59], [0.92, 1.65, 15.26], [0.92, 3.82, 15.48], [2.77, 1.95, 15.79], [0.92, 1.95, 17.61], [2.77, 0.08, 17.92], [2.77, 2.25, 18.14], [2.77, 2.08, 19.81], [0.92, 0.13, 20.4], [0.98, 0.25, 22.05], [0.93, 2.03, 22.34], [2.84, 19.49, 22.68], [0.57, 4.16, 24.91], [2.92, 1.77, 24.72], [2.36, 3.46, 24.88], [1.75, 2.8, 26.78], [0.92, 4.01, 6.77], [0.92, 4.18, 8.43], [0.92, 5.92, 8.64], [2.76, 3.89, 8.97], [0.92, 7.8, 10.81], [2.76, 5.78, 11.11], [2.76, 7.51, 11.33], [2.77, 7.67, 13.0], [0.92, 5.72, 13.59], [0.92, 5.55, 15.26], [0.92, 7.72, 15.48], [2.77, 5.85, 15.79], [0.92, 5.85, 17.61], [2.77, 3.98, 17.92], [2.77, 6.15, 18.14], [2.77, 5.99, 19.81], [0.92, 4.04, 20.4], [0.85, 4.16, 22.06], [0.89, 5.92, 22.3], [2.68, 3.94, 22.78], [0.97, 7.76, 24.56], [3.16, 6.81, 26.4], [2.67, 8.16, 25.09], [1.71, 8.98, 26.8], [0.92, 7.92, 6.77], [0.92, 8.09, 8.43], [0.92, 9.82, 8.64], [2.76, 7.79, 8.97], [0.92, 11.71, 10.81], [2.76, 9.68, 11.11], [2.76, 11.41, 11.33], [2.77, 11.57, 13.0], [0.92, 9.62, 13.59], [0.92, 9.45, 15.26], [0.92, 11.62, 15.48], [2.77, 9.75, 15.79], [0.92, 9.75, 17.61], [2.77, 7.89, 17.92], [2.77, 10.05, 18.14], [2.77, 9.89, 19.81], [0.92, 7.94, 20.4], [0.94, 8.09, 22.06], [0.99, 9.85, 22.31], [2.8, 7.89, 22.81], [1.18, 11.84, 24.72], [3.07, 9.93, 24.9], [3.04, 11.87, 24.83], [3.37, 12.22, 26.83], [0.92, 11.82, 6.77], [0.92, 11.99, 8.43], [0.92, 13.72, 8.64], [2.76, 11.69, 8.97], [0.92, 15.61, 10.81], [2.76, 13.58, 11.11], [2.76, 15.31, 11.33], [2.77, 15.47, 13.0], [0.92, 13.52, 13.59], [0.92, 13.36, 15.26], [0.92, 15.52, 15.48], [2.77, 13.65, 15.79], [0.92, 13.66, 17.61], [2.77, 11.79, 17.92], [2.77, 13.95, 18.14], [2.77, 13.79, 19.81], [0.92, 11.84, 20.4], [1.01, 12.0, 22.04], [0.96, 13.75, 22.26], [2.87, 11.78, 22.71], [0.78, 15.61, 24.23], [2.79, 13.79, 24.9], [2.53, 15.6, 24.77], [1.76, 15.68, 26.63], [0.92, 15.72, 6.77], [0.92, 15.89, 8.43], [0.92, 17.62, 8.64], [2.76, 15.59, 8.97], [0.92, 0.0, 10.81], [2.76, 17.49, 11.11], [2.76, 19.21, 11.33], [2.77, 19.37, 13.0], [0.92, 17.42, 13.59], [0.92, 17.26, 15.26], [0.92, 19.42, 15.48], [2.77, 17.56, 15.79], [0.92, 17.56, 17.61], [2.77, 15.69, 17.92], [2.77, 17.86, 18.14], [2.77, 17.69, 19.81], [0.92, 15.74, 20.4], [0.87, 15.92, 22.05], [0.93, 17.69, 22.29], [2.7, 15.69, 22.65], [1.18, 19.39, 24.69], [2.91, 17.43, 25.01], [3.03, 19.36, 24.78], [3.38, 19.24, 26.81], [1.62, 13.52, 36.43], [3.46, 12.43, 35.19], [1.62, 11.35, 33.82], [3.45, 12.45, 30.19], [1.59, 11.27, 29.24], [1.57, 13.52, 27.41], [3.46, 16.77, 36.43], [1.62, 15.69, 35.19], [3.46, 14.6, 33.82], [1.66, 15.7, 30.11], [3.51, 14.58, 29.06], [3.53, 17.0, 27.4], [1.62, 0.51, 36.43], [3.46, 18.94, 35.19], [1.62, 17.86, 33.82], [3.45, 18.96, 30.24], [1.6, 17.92, 29.09], [1.56, 0.7, 27.61], [3.46, 3.76, 36.43], [1.62, 2.68, 35.19], [3.46, 1.6, 33.82], [1.64, 2.75, 30.41], [3.5, 1.72, 29.28], [3.56, 3.74, 27.68], [1.62, 7.02, 36.43], [3.46, 5.93, 35.19], [1.62, 4.85, 33.82], [3.38, 5.93, 30.42], [1.55, 4.91, 29.22], [1.39, 7.01, 27.75], [3.46, 10.27, 36.43], [1.62, 9.18, 35.19], [3.46, 8.1, 33.82], [1.62, 9.22, 30.42], [3.47, 8.07, 29.4], [3.51, 10.14, 27.61]], "relaxed_positions_A": [[0.92, 0.11, 6.77], [0.92, 0.28, 8.43], [0.92, 2.02, 8.64], [2.76, 19.49, 8.97], [0.92, 3.9, 10.81], [2.76, 1.88, 11.11], [2.76, 3.61, 11.33], [2.77, 3.77, 13.0], [0.92, 1.82, 13.59], [0.92, 1.65, 15.26], [0.92, 3.82, 15.48], [2.77, 1.95, 15.79], [0.92, 1.95, 17.61], [2.77, 0.08, 17.92], [2.77, 2.25, 18.14], [2.77, 2.08, 19.81], [0.92, 0.13, 20.4], [0.96, 0.08, 22.05], [0.9, 2.11, 22.32], [2.81, 19.6, 22.71], [0.6, 4.26, 24.89], [2.87, 1.92, 24.73], [2.4, 3.58, 24.87], [1.83, 2.93, 26.8], [0.92, 4.01, 6.77], [0.92, 4.18, 8.43], [0.92, 5.92, 8.64], [2.76, 3.89, 8.97], [0.92, 7.8, 10.81], [2.76, 5.78, 11.11], [2.76, 7.51, 11.33], [2.77, 7.67, 13.0], [0.92, 5.72, 13.59], [0.92, 5.55, 15.26], [0.92, 7.72, 15.48], [2.77, 5.85, 15.79], [0.92, 5.85, 17.61], [2.77, 3.98, 17.92], [2.77, 6.15, 18.14], [2.77, 5.99, 19.81], [0.92, 4.04, 20.4], [0.85, 4.0, 22.06], [0.89, 5.99, 22.29], [2.67, 4.04, 22.83], [0.96, 7.91, 24.45], [3.21, 6.98, 26.3], [2.67, 8.28, 25.0], [1.69, 9.1, 26.71], [0.92, 7.92, 6.77], [0.92, 8.09, 8.43], [0.92, 9.82, 8.64], [2.76, 7.79, 8.97], [0.92, 11.71, 10.81], [2.76, 9.68, 11.11], [2.76, 11.41, 11.33], [2.77, 11.57, 13.0], [0.92, 9.62, 13.59], [0.92, 9.45, 15.26], [0.92, 11.62, 15.48], [2.77, 9.75, 15.79], [0.92, 9.75, 17.61], [2.77, 7.89, 17.92], [2.77, 10.05, 18.14], [2.77, 9.89, 19.81], [0.92, 7.94, 20.4], [0.93, 7.88, 22.08], [1.01, 9.91, 22.28], [2.78, 7.97, 22.82], [1.15, 11.83, 24.47], [3.11, 10.02, 24.92], [2.99, 12.0, 24.81], [3.44, 12.35, 26.7], [0.92, 11.82, 6.77], [0.92, 11.99, 8.43], [0.92, 13.72, 8.64], [2.76, 11.69, 8.97], [0.92, 15.61, 10.81], [2.76, 13.58, 11.11], [2.76, 15.31, 11.33], [2.77, 15.47, 13.0], [0.92, 13.52, 13.59], [0.92, 13.36, 15.26], [0.92, 15.52, 15.48], [2.77, 13.65, 15.79], [0.92, 13.66, 17.61], [2.77, 11.79, 17.92], [2.77, 13.95, 18.14], [2.77, 13.79, 19.81], [0.92, 11.84, 20.4], [1.03, 11.76, 22.05], [0.94, 13.85, 22.3], [2.9, 11.88, 22.7], [0.68, 15.79, 24.61], [2.67, 13.87, 24.82], [2.48, 15.69, 24.78], [1.93, 15.8, 26.77], [0.92, 15.72, 6.77], [0.92, 15.89, 8.43], [0.92, 17.62, 8.64], [2.76, 15.59, 8.97], [0.92, 0.0, 10.81], [2.76, 17.49, 11.11], [2.76, 19.21, 11.33], [2.77, 19.37, 13.0], [0.92, 17.42, 13.59], [0.92, 17.26, 15.26], [0.92, 19.42, 15.48], [2.77, 17.56, 15.79], [0.92, 17.56, 17.61], [2.77, 15.69, 17.92], [2.77, 17.86, 18.14], [2.77, 17.69, 19.81], [0.92, 15.74, 20.4], [0.85, 15.68, 22.05], [0.91, 17.72, 22.31], [2.69, 15.78, 22.71], [1.09, 19.69, 24.64], [2.72, 17.63, 24.9], [2.99, 19.41, 24.79], [3.47, 19.27, 26.8], [1.69, 13.62, 36.44], [3.53, 12.54, 35.2], [1.7, 11.45, 33.83], [3.53, 12.53, 30.2], [1.68, 11.41, 29.15], [1.67, 13.66, 27.51], [3.54, 16.87, 36.44], [1.69, 15.79, 35.2], [3.54, 14.7, 33.83], [1.76, 15.8, 30.17], [3.62, 14.66, 29.12], [3.67, 17.04, 27.48], [1.69, 0.61, 36.44], [3.53, 19.04, 35.2], [1.7, 17.96, 33.83], [3.56, 19.07, 30.27], [1.72, 18.01, 29.16], [1.67, 0.78, 27.63], [3.54, 3.87, 36.44], [1.69, 2.78, 35.2], [3.54, 1.7, 33.83], [1.73, 2.84, 30.41], [3.58, 1.82, 29.27], [3.65, 3.82, 27.75], [1.69, 7.12, 36.44], [3.53, 6.03, 35.2], [1.7, 4.95, 33.83], [3.45, 6.08, 30.38], [1.63, 5.03, 29.21], [1.44, 7.15, 27.72], [3.54, 10.37, 36.44], [1.69, 9.28, 35.2], [3.54, 8.2, 33.83], [1.65, 9.34, 30.34], [3.49, 8.2, 29.31], [3.52, 10.25, 27.56]], "largest_force_eV_per_A": 0.093}, "notes_on_the_results": {"warnings": ["The Fermi level has reached r²SCAN's own conduction band, whose carriers hold it back, so the barriers are less sure. The edges are read just behind the relaxed atoms.", "The joined cell has rearranged, moving an atom of O in MoO₃ by 2.0 Å, and another search could end elsewhere."]}, "run_times": ["structure search with the learned potential PET-MAD and D3 (156 atoms): 762 s on 16 vCPUs (AMD EPYC).", "r²SCAN+rVV10 potentials and edges of a bulk crystal in our DFT code (16 atoms): 6 s on 16 vCPUs (AMD EPYC).", "HSE06 band edges of a bulk crystal in our DFT code (16 atoms): 13 s on 16 vCPUs (Intel Xeon).", "r²SCAN+rVV10 relaxation of a slab in our DFT code, 3 runs (120 to 156 atoms): 268 to 1,840 s each on 16 vCPUs (AMD EPYC).", "r²SCAN+rVV10 single point of a slab in our DFT code, 2 runs (120 to 156 atoms): 137 to 533 s each on 16 vCPUs (AMD EPYC).", "r²SCAN+rVV10 relaxation of a slab in our DFT code (36 atoms): 98 s on 16 vCPUs (AMD EPYC).", "r²SCAN+rVV10 single point of a slab in our DFT code (36 atoms): 63 s on 16 vCPUs (AMD EPYC)."]}